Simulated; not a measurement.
{"material": "Cmc2₁ BaMgF₄(010) on Cmcm Sr₂Ta₂O₇(010)", "family": "junctions of semiconductors and insulators", "design": {"substrate": "Sr2Ta2O7", "film": "BaMgF4", "fit": 1}, "method": "One abrupt interface between two stoichiometric slabs in vacuum, at 0 K, with the film strained to the substrate. Indices are on the axes of each space group's standard setting. Each crystal was relaxed beforehand in r²SCAN+rVV10 in VASP. The learned potential PET-MAD ranked its faces and endings, and with D3 chose the arrangement, and but for magnetic metals and some other magnets set the film's thinning and inner displacements and each slab's far face, which DFT holds as they are. r²SCAN+rVV10 in our DFT code (PAW, 480 eV, dipole correction) relaxed up to 6 Å on each side of the interface, and the same atoms of each slab alone, for up to three pairs of endings. The values are those of the pair with the highest work of separation less the cost of its two cuts, which is the potential's less what the bare slabs gain in DFT. Band edges are those of the unstrained bulk crystals in HSE06, plus any spin–orbit shift from r²SCAN in VASP, lined up by the atoms' potentials in each slab's middle, and followed to the interface along any field there.", "check_against_measurements": {"summary": "The valence offsets were compared with published measurements on 103 pairs, whatever face was measured, and the conduction offsets on 40, many of them derived from measured gaps. They were 0.91 and 0.93 eV off (root mean square). Half of the valence offsets were within 0.38 eV, but 19 missed by over 1 eV, and the worst by 3.9 eV. Sorted afterwards, those with a face that is said to be made neutral by a partly filled plane, or with a warning of a field, did no better than predicting no change, and those with a gap of over 6 eV were about 1.2 eV off. The work and the dipole are unchecked. About a fifth of the library was added after this comparison: most of its magnets, ordered alloys and semimetals, every crystal of over 24 atoms, and those with Pr, Nd or a noble gas.", "properties": {"valence offset": {"bar": "missed, with a mean error in a change of 0.92 eV, against a bar of 0.35 and 1.76 for predicting no change", "least_change_taken_as_resolved": "0.95 eV"}, "conduction offset": {"bar": "missed, with a mean error in a change of 0.70 eV, against a bar of 0.35 and 1.42 for predicting no change", "least_change_taken_as_resolved": "0.95 eV"}}}, "known_limit": "Our DFT code often warns that a k-mesh, which is shifted off Γ, lacks the crystal's symmetry. For 107 bulk crystals with that warning, the HSE06 gaps were within 0.1 eV of VASP's. Its effect on the slabs is untested.", "warnings": ["Nothing tests how far the two crystals would react in time, or whether this interface could be grown. Other faces, endings or oxygen contents can give very different values."], "substrate": {"formula": "Sr2Ta2O7", "space_group": "Cmcm", "lattice_lengths_A": [3.955, 27.185, 5.689], "face": "(010)", "cells_in_the_ending": 1, "outer_planes_before_relaxing": "SrO₂, TaO at 1.6 Å", "on_the_relaxed_bare_face": "each element's outermost atom lies at a depth of 0.0 Å for O, 0.5 Å for Sr and 1.2 Å for Ta", "hse06_gap_eV": 4.36, "r2scan_rvv10_gap_without_spin_orbit_coupling_eV": 3.43, "spin_orbit_coupling_included": true, "bare_ionisation_energy_eV": 7.56, "bare_electron_affinity_eV": 3.2}, "film": {"formula": "BaMgF4", "space_group": "Cmc2_1", "lattice_lengths_A": [4.108, 14.245, 5.765], "face": "(010)", "cells_in_the_ending": 1, "outer_planes_before_relaxing": "F, F at 0.4 Å, Ba at 0.7 Å, MgF at 1.6 Å", "on_the_relaxed_bare_face": "each element's outermost atom lies at a depth of 0.0 Å for F, 0.9 Å for Ba and 1.4 Å for Mg", "note": "The lattice lengths are the unstrained crystal's, and the bare levels the strained film's.", "hse06_gap_eV": 9.46, "r2scan_rvv10_gap_without_spin_orbit_coupling_eV": 8.11, "spin_orbit_coupling_included": true, "bare_ionisation_energy_eV": 10.36, "bare_electron_affinity_eV": 0.9}, "fit": "1 cell of BaMgF₄(010) on 1 of Sr₂Ta₂O₇(010), with [100] along [100], in 22.5 Å² and 80 atoms; the film is strained by −1.3% and −3.7% in the plane and +2.0% along its normal", "values": {"valence_offset_eV": -2.79, "conduction_offset_eV": 2.32, "work_of_separation_J_per_m2": 1.13, "shortest_distance_across_A": 2.45, "interface_dipole_eV": 0.02, "alignment": "straddling (type I), with the lower conduction edge in Sr₂Ta₂O₇ and the higher valence edge in Sr₂Ta₂O₇"}, "standard_errors": {}, "definitions": {"valence_offset_eV": "The film's valence edge less the substrate's.", "conduction_offset_eV": "The film's conduction edge less the substrate's.", "work_of_separation_J_per_m2": "The energy to part the interface into two relaxed slabs, with the film still strained.", "shortest_distance_across_A": "The shortest distance between an atom of the substrate and one of the film.", "interface_dipole_eV": "How far joining raises the film's levels against the substrate's, from where a common vacuum level puts them."}, "search": ["the learned potential PET-MAD, with D3's dispersion, relaxed 32 placings, and has a work of separation of 1.17 J/m² for this one", "Sr₂Ta₂O₇ ends, before relaxing and in one cell of its face, in SrO₂, TaO at 1.6 Å", "BaMgF₄ ends, before relaxing and in one cell of its face, in F, F at 0.4 Å, Ba at 0.7 Å, MgF at 1.6 Å"], "other_endings": [], "bonding": "shortest distance across 2.45 Å (F–Sr, the film's atom first); contacts within 1.17 times their covalent radii and 0.7 Å of both atoms' shortest: F–Sr 8.9 per nm² at 2.45–2.59 Å, Ba–O 8.9 per nm² at 2.73–3.05 Å", "structure": {"cell_A": [[3.955, 0.0, 0.0], [0.0, 5.689, 0.0], [0.0, 0.0, 60.48]], "symbols": "Sr O O Ta O O O Ta Sr O O O O Sr Ta O O O Ta O O Sr Sr O O Ta O O O Ta Sr O O O O Sr Ta O O O Ta O O Sr F F Ba Mg F F F F Mg Ba F F F F Ba Mg F F F F Mg Ba F F F F Ba Mg F F F F Mg Ba F F", "substrate_atoms": 44, "positions_from_the_learned_potential_A": [[0.0, 4.26, 7.28], [1.98, 2.86, 6.78], [1.98, 5.66, 6.79], [1.98, 1.42, 7.9], [0.0, 1.42, 8.26], [1.97, 2.82, 9.62], [1.98, 0.03, 9.63], [1.98, 4.27, 10.85], [0.01, 1.42, 10.86], [0.0, 4.27, 11.06], [1.98, 2.84, 12.34], [1.98, 0.0, 12.34], [3.95, 1.42, 13.62], [3.95, 4.27, 13.8], [1.98, 1.42, 13.84], [1.98, 2.89, 15.05], [1.98, 5.64, 15.05], [3.95, 4.27, 16.41], [1.98, 4.27, 16.69], [1.98, 2.91, 17.96], [1.98, 5.63, 17.96], [3.95, 1.42, 18.13], [1.98, 4.27, 20.15], [0.0, 2.78, 20.31], [0.0, 0.06, 20.31], [0.0, 1.42, 21.58], [1.98, 1.42, 21.87], [3.95, 2.8, 23.23], [3.95, 0.05, 23.23], [0.0, 4.27, 24.44], [1.98, 1.42, 24.48], [1.98, 4.27, 24.65], [0.0, 2.84, 25.93], [0.0, 0.0, 25.93], [1.98, 1.41, 27.22], [1.98, 4.26, 27.4], [3.95, 1.41, 27.44], [3.95, 2.94, 28.57], [3.95, 0.0, 28.7], [1.98, 4.28, 30.02], [0.0, 4.16, 30.32], [0.0, 2.68, 31.39], [3.95, 5.44, 31.67], [1.98, 1.21, 31.51], [1.98, 5.65, 53.7], [1.98, 2.84, 53.41], [3.95, 1.38, 52.83], [1.98, 4.35, 52.26], [3.95, 4.35, 52.09], [1.98, 0.33, 51.14], [1.98, 3.21, 50.63], [0.0, 1.54, 49.74], [1.98, 1.52, 49.62], [0.0, 4.2, 48.77], [1.98, 0.06, 48.4], [1.98, 2.68, 48.04], [0.0, 5.52, 46.47], [3.95, 2.9, 46.11], [1.98, 1.36, 45.74], [0.0, 4.37, 44.88], [1.98, 4.39, 44.77], [0.0, 0.42, 43.95], [3.95, 3.27, 43.29], [1.98, 1.55, 42.47], [0.0, 1.53, 42.36], [1.98, 4.2, 41.5], [3.95, 0.06, 41.13], [0.0, 2.68, 40.77], [1.98, 5.52, 39.2], [1.98, 2.9, 38.84], [3.95, 1.35, 38.5], [1.98, 4.37, 37.61], [0.0, 4.38, 37.51], [1.98, 0.42, 36.66], [1.98, 3.28, 35.99], [0.0, 1.54, 35.12], [1.98, 1.54, 35.09], [3.95, 4.2, 34.13], [1.98, 0.09, 33.8], [1.98, 2.67, 33.48]], "relaxed_positions_A": [[0.0, 4.26, 7.28], [1.98, 2.86, 6.78], [1.98, 5.66, 6.79], [1.98, 1.42, 7.9], [0.0, 1.42, 8.26], [1.97, 2.82, 9.62], [1.98, 0.03, 9.63], [1.98, 4.27, 10.85], [0.01, 1.42, 10.86], [0.0, 4.27, 11.06], [1.98, 2.84, 12.34], [1.98, 0.0, 12.34], [3.95, 1.42, 13.62], [3.95, 4.27, 13.8], [1.98, 1.42, 13.84], [1.98, 2.89, 15.05], [1.98, 5.64, 15.05], [3.95, 4.27, 16.41], [1.98, 4.27, 16.69], [1.98, 2.91, 17.96], [1.98, 5.63, 17.96], [3.95, 1.42, 18.13], [1.98, 4.27, 20.15], [0.0, 2.78, 20.31], [0.0, 0.06, 20.31], [0.0, 1.42, 21.58], [1.98, 1.42, 21.87], [3.95, 2.8, 23.23], [3.95, 0.05, 23.23], [0.0, 4.27, 24.44], [1.98, 1.42, 24.48], [1.98, 4.27, 24.65], [0.0, 2.84, 25.93], [0.0, 0.0, 25.93], [1.98, 1.41, 27.22], [1.98, 4.26, 27.39], [3.96, 1.41, 27.43], [3.95, 2.94, 28.58], [3.95, 0.01, 28.7], [1.98, 4.28, 30.01], [0.0, 4.17, 30.31], [0.0, 2.71, 31.41], [3.96, 5.46, 31.65], [1.98, 1.23, 31.47], [1.98, 5.65, 53.69], [1.98, 2.84, 53.4], [3.95, 1.38, 52.82], [1.98, 4.36, 52.25], [3.95, 4.35, 52.08], [1.98, 0.33, 51.13], [1.98, 3.21, 50.62], [0.0, 1.54, 49.73], [1.98, 1.52, 49.6], [0.0, 4.2, 48.76], [1.98, 0.06, 48.39], [1.98, 2.68, 48.03], [0.0, 5.52, 46.46], [3.95, 2.9, 46.1], [1.98, 1.36, 45.73], [0.0, 4.37, 44.87], [1.98, 4.39, 44.76], [0.0, 0.42, 43.94], [3.95, 3.27, 43.28], [1.98, 1.55, 42.46], [0.0, 1.53, 42.35], [1.98, 4.2, 41.49], [3.95, 0.06, 41.12], [0.0, 2.68, 40.76], [1.98, 5.52, 39.19], [1.98, 2.9, 38.83], [3.95, 1.35, 38.47], [1.98, 4.37, 37.59], [0.0, 4.38, 37.51], [1.98, 0.44, 36.67], [1.98, 3.3, 35.97], [0.0, 1.54, 35.14], [1.98, 1.54, 35.08], [3.96, 4.18, 34.07], [1.98, 0.08, 33.8], [1.98, 2.65, 33.46]], "largest_force_eV_per_A": 0.028}, "notes_on_the_results": {"warnings": ["In the slab of BaMgF₄, the elements' potentials have shifted from the bulk's by amounts that differ by 0.30 eV, and their mean places its edges."]}, "run_times": ["structure search with the learned potential PET-MAD and D3 (80 atoms): 164 s on 16 vCPUs (AMD EPYC).", "r²SCAN+rVV10 potentials and edges of a bulk crystal in our DFT code, 2 runs (12 to 22 atoms): 6 to 7 s each on 16 vCPUs (AMD EPYC).", "HSE06 band edges of a bulk crystal in our DFT code (22 atoms): 16 s on 60 vCPUs (Intel Xeon).", "HSE06 band edges of a bulk crystal in our DFT code (12 atoms): 13 s on 16 vCPUs (AMD EPYC).", "r²SCAN+rVV10 relaxation of a slab in our DFT code, 3 runs (36 to 80 atoms): 29 to 708 s each on 16 vCPUs (AMD EPYC, Intel Xeon).", "r²SCAN+rVV10 single point of a slab in our DFT code, 3 runs (36 to 80 atoms): 27 to 89 s each on 16 vCPUs (Intel Xeon)."]}